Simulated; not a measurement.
{"formula": "Sr3V2O3S4", "space_group": "P6_3", "property": "magnetic ground state among collinear orders", "method": {"name": "r²SCAN", "program": "dft", "known_error": "On insulators without a U in our tests, it told rightly whether a magnet has a net moment or is an antiferromagnet in 124 of 135, missed measured ordered moments by 0.4 μB on average, and gave an order to 9 of 22 that really have none. Its competing phases and elements may have used one too. Put on one zero, their energies agreed within 0.13 meV per atom in nine of ten, but about one magnetic run in fifty ended in another state."}, "notes": ["The moments are spins alone, and a site's is that within a sphere whose radius is about 0.4 of its atom's shortest bond.", "A label such as V1 counts that element's sites, in the structure's order."], "caution": "Some of these results are doubtful; see the notes after them.", "values": {"magnetic_order": "ferromagnetic", "kind_of_order_is_decided_in_this_method": false, "net_moment_μB_per_formula_unit": 2.0, "magnetisation_T": 0.098, "site_moments_μB": {"V1": 1.73}, "list_of_orders_from_another_structure_or_filling": [{"order": "parallel spins", "energy_meV_per_magnetic_atom": 0}, {"order": "spins opposed in none of the V1–V1 pairs at 2.95 Å and half at 9.67 Å", "energy_meV_per_magnetic_atom": 0.1}, {"order": "spins opposed in half of the V1–V1 pairs at 2.95 Å and all at 9.67 Å", "energy_meV_per_magnetic_atom": 19.4}, {"order": "spins opposed in all of the V1–V1 pairs at 2.95 Å and none at 9.67 Å", "energy_meV_per_magnetic_atom": 67}]}, "structure": {"cell": {"a": 9.676, "c": 5.894}, "sites": [["Sr", "6c", 0.0643, 0.378, 0], ["V", "2a", 0, 0, 0.2733], ["V", "2b", "1/3", "2/3", 0.6319], ["O", "6c", 0.1491, 0.6109, 0.7332], ["S", "2b", "1/3", "2/3", 0.256], ["S", "6c", 0.0357, 0.2198, 0.5238]], "relaxed_in": "r²SCAN", "starting_structure": "a guess, made by putting other elements into another crystal's structure, and relaxing or resizing it with learned potentials"}, "ground_state": {"method": "r²SCAN", "program": "dft", "energy_above_hull_meV_per_atom": 0}, "notes_on_the_results": {"notes": ["By their coarse meshes of k-points, the list's energies can be several meV off.", "The runs in the list of orders had another structure, spin state or filling of the orbitals than the ground state, so their energies don't measure the coupling of its spins.", "The magnetic order is undecided, since the lowest states are too close to rank with confidence. One of them has opposed spins and no net moment, and the values are for another.", "This is the lowest state found from 16 collinear starts. The list's distances and energies, per magnetic atom, are from rougher runs with fewer k-points, on one structure close to the final one. With the two compared states relaxed and with the full k-points, the best other state lies 0.1 meV per magnetic atom higher. The atoms that count as magnetic here are half of the V.", "Parallel spins gain 27 meV per magnetic atom on leaving the crystal's symmetry, under which the electrons share a degenerate level's orbitals equally. That comes from filling some of those orbitals rather than others, together with the distortion, and mostly from the filling if the atoms hardly move.", "A distortion to a lower symmetry shifts atoms by up to 0.01 Å, which is averaged out in the structure that is given.", "Without a U, the gap in r²SCAN of a compound with moments on an open d shell can be several times too narrow."]}}